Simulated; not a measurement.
{"property": "how strain changes a point defect's energies", "host": "wurtzite GaN", "formula": "GaN", "defect": "an interstitial H", "symbol": "H_i", "method": "Plane-wave PAW DFT, in a supercell of 156 sites with one k-point away from Γ, Gaussian smearing of 0.01 eV and no symmetry, at 0 K and without vibrations, dispersion or spin–orbit coupling. Each charge starts from its own lowest site, structure and spin, which a search of many sites, rebonded shapes and random moves had found in r²SCAN and HSE06, without strain and with an older build. HSE06 relaxed the atoms to 0.005 eV/Å without strain, and to 0.01 at each strain of the series. DD-r²SCAN and r²SCAN each moved the atoms again, without strain. Each method has its own lattice and elastic constants, and its cutoff's middle is 510 eV in HSE06, 570 eV in DD-r²SCAN and 570 eV in r²SCAN. DD-r²SCAN is a dielectric-dependent global hybrid on r²SCAN, whose 18.4% of exact exchange is the inverse of r²SCAN's optical permittivity. G₀W₀ gives only the slope of the host's gap, on r²SCAN's orbitals and lattice and among 6×6×2 k-points, and warned that its gap or screening isn't converged. Each relaxed cell was searched for lower electronic states. A strained one starts from the unstrained structure and magnetic order, so another form may come lower under strain. Dipoles come from the stress less the perfect supercell's, averaged over the defect's own symmetry. Charged formation energies have Kumagai and Oba's correction, with r²SCAN's static permittivity and its slope in the strain. Their dipoles take the band edge's own slope, in place of the program's estimated offset.", "known_error": "Against measurements, and as a share of their mean size, HSE06 missed the volumes of 12 dopants in Si, Ge, GaAs and diamond by 20% on average, the pressure shifts of 16 levels in Si, Ge, GaAs and InP by 19%, and the traceless dipoles of 6 defects in Si and diamond by 26%, with every clear sign right. Most of those levels' shifts are largely the band's own. No other host was checked, and so no oxide or nitride.", "definitions": "Strain and stress are positive in tension. The conventional cell's a lies along x and its b in the plane of x and y, and tensors are listed as xx, yy, zz, yz, xz and xy. The elastic dipole is minus the formation energy's slope in the strain, with the atoms' chemical potentials fixed. The relaxation volume is that energy's slope in the pressure, where 1 Å³ is 6.24 meV/GPa. It's the crystal's change of volume at a fixed number of sites. An atom's listed neighbours are only its nearest, and may leave out bonds that are over about a tenth longer. A charged defect's values depend on where its electrons go, and have the Fermi level tied to the valence band's top unless they name the conduction band. Where a strain splits either edge, dipoles and slopes take its mean, while the series takes the highest valence state and the lowest conduction one. Under biaxial strain the crystal is a film on the named plane with a free face, and under uniaxial stress a bar along the named direction with free sides, both by linear elasticity. The values hold only for the printed form and its copies under the host's symmetry. Any form on an unlike site or along an unlike bond (basal instead of along c, or the reverse) wasn't strained, though it can lie close in energy and have slopes of the other sign.", "notes": [], "host_crystal": {"space_group": "P6_3mc", "a_b_c_Å": {"HSE06": [3.185, 3.185, 5.178], "DD-r²SCAN": [3.171, 3.171, 5.157], "r²SCAN": [3.184, 3.184, 5.184]}, "volume_per_atom_Å3": {"HSE06": 11.37, "DD-r²SCAN": 11.23, "r²SCAN": 11.38}, "bulk_modulus_GPa": {"HSE06": 199, "DD-r²SCAN": 209, "r²SCAN": 196}, "elastic_constants_in_HSE06_GPa": {"C11": 368, "C12": 134, "C13": 96, "C33": 402, "C44": 101, "C66": 117}, "band_gap_eV": {"HSE06": 3.22, "DD-r²SCAN": 3.81, "r²SCAN": 2.37}, "gap_under_pressure_meV_per_GPa": {"HSE06": 38.6, "DD-r²SCAN": 37.6, "r²SCAN": 35.7, "G₀W₀": 46.2}, "dipole_to_add_per_unit_charge_for_the_conduction_band_in_HSE06_eV": [5.9, 5.9, 11.2, 0.0, 0.0, 0.0]}, "states": [{"charge": 1, "net_spin_μB": 0, "structure_in_HSE06": {"point_group_within_0.1_Å": "3m", "in_words": "One H lies between the sites, with 1 N at 1.00 Å. The host's other largest moves are Ga by 0.73 Å.", "nearest_atoms_Å": ["H 0.00 0.00 0.00", "N -0.01 0.00 1.00", "Ga -0.01 0.00 -1.94"]}, "Bader_charges_and_volumes_in_HSE06": "H +0.26 e and 2.9 Å³; the perfect host's Ga +1.69 e and 9.1 Å³; the perfect host's N -1.69 e and 13.7 Å³", "elastic_dipole_eV": {"HSE06": [8.1, 8.1, 9.6, 0.0, 0.0, 0.0], "DD-r²SCAN": [8.4, 8.4, 9.6, 0.0, 0.0, 0.0], "r²SCAN": [8.3, 8.3, 9.6, 0.0, 0.0, 0.0]}, "relaxation_volume_Å3": {"HSE06": 6.9, "DD-r²SCAN": 6.7, "r²SCAN": 7.1}, "relaxation_volume_with_the_Fermi_level_at_the_conduction_band_Å3": {"HSE06": 13.1, "DD-r²SCAN": 12.8, "r²SCAN": 12.8}, "slopes_of_the_formation_energy": {"meV_per_%_of_biaxial_strain": {"(0 0 1)": {"HSE06": -116, "DD-r²SCAN": -121, "r²SCAN": -121}}, "meV_per_%_of_strain_under_uniaxial_stress": {"[1 0 0]": {"HSE06": -39, "DD-r²SCAN": -41, "r²SCAN": -41}}}}, {"charge": -1, "net_spin_μB": 0, "structure_in_HSE06": {"point_group_within_0.1_Å": "3m", "in_words": "One H lies between the sites, with 3 Ga at 1.83 Å.", "nearest_atoms_Å": ["H 0.00 0.00 0.00", "Ga -1.49 -0.86 -0.65", "Ga 0.00 1.71 -0.64", "Ga 1.49 -0.86 -0.65"]}, "Bader_charges_and_volumes_in_HSE06": "H -0.59 e and 4.9 Å³", "elastic_dipole_eV": {"HSE06": [2.9, 2.9, 9.1, 0.0, 0.0, 0.0], "DD-r²SCAN": [2.9, 2.9, 9.5, 0.0, 0.0, 0.0], "r²SCAN": [2.5, 2.5, 9.1, 0.0, 0.0, 0.0]}, "relaxation_volume_Å3": {"HSE06": 4.0, "DD-r²SCAN": 3.9, "r²SCAN": 3.8}, "relaxation_volume_with_the_Fermi_level_at_the_conduction_band_Å3": {"HSE06": -2.2, "DD-r²SCAN": -2.1, "r²SCAN": -1.9}, "slopes_of_the_formation_energy": {"meV_per_%_of_biaxial_strain": {"(0 0 1)": {"HSE06": -14, "DD-r²SCAN": -11, "r²SCAN": -7}}, "meV_per_%_of_strain_under_uniaxial_stress": {"[1 0 0]": {"HSE06": -5, "DD-r²SCAN": -4, "r²SCAN": -2}}}}], "levels": [{"transition": "(+1/-1)", "above_the_valence_band_eV": {"HSE06": 2.83, "DD-r²SCAN": 3.03, "r²SCAN": 2.22}, "growth_of_its_distance_from_the_valence_band_meV_per_GPa": {"HSE06": -9, "DD-r²SCAN": -9, "r²SCAN": -10}, "growth_of_its_distance_from_the_conduction_band_meV_per_GPa": {"HSE06": 48, "DD-r²SCAN": 47, "r²SCAN": 46}}], "agreement_of_the_methods": "Each of the defect's volumes and slopes has 3 methods. Of the 9 that aren't close to zero, they agree on every sign, and their range is a median 4% of the largest size. They agree on the order of the charges' volumes.", "series_in_HSE06": {"hydrostatic_pressure": {"volume_change_%": [-1.5, 0.0, 1.5], "pressure_GPa": [3.09, 0.0, -2.88], "band_gap_eV": [3.341, 3.225, 3.11], "charge_+1": {"change_in_formation_energy_meV": [129, 0, -127], "the_same_at_the_conduction_band_meV": [245, 0, -242], "mean_distance_from_H_to_its_1_nearest_N_Å": [1.003, 1.004, 1.006]}, "charge_-1": {"change_in_formation_energy_meV": [75, 0, -74], "mean_distance_from_H_to_its_3_nearest_Ga_Å": [1.827, 1.833, 1.838]}, "(+1/-1)_above_the_valence_band_eV": [2.808, 2.835, 2.861]}, "biaxial_strain_on_(0 0 1)": {"strain_%": [-2.0, -1.0, 0.0, 1.0, 2.0], "stress_GPa": [-9.77, -4.71, 0.0, 4.37, 8.4], "volume_change_per_unit_strain": 1.52, "band_gap_eV": [3.321, 3.282, 3.225, 3.094, 2.944], "rise_of_the_valence_top_beyond_its_mean_slope_meV": [15, 4, 0, 62, 137], "charge_+1": {"change_in_formation_energy_meV": [252, 122, 0, -55, -97], "the_same_at_the_conduction_band_meV": [348, 179, 0, -186, -378], "mean_distance_from_H_to_its_1_nearest_N_Å": [1.003, 1.003, 1.004, 1.005, 1.005]}, "charge_-1": {"change_in_formation_energy_meV": [8, 9, 0, -77, -171], "mean_distance_from_H_to_its_3_nearest_Ga_Å": [1.809, 1.821, 1.833, 1.844, 1.855]}, "(+1/-1)_above_the_valence_band_eV": [2.713, 2.779, 2.835, 2.824, 2.798]}, "uniaxial_stress_along_[1 0 0]": {"strain_%": [-1.0, 0.0, 1.0], "stress_GPa": [-3.15, 0.0, 3.02], "volume_change_per_unit_strain": 0.52, "band_gap_eV": [3.206, 3.225, 3.166], "rise_of_the_valence_top_beyond_its_mean_slope_meV": [39, 0, 36], "charge_+1": {"change_in_formation_energy_meV": [78, 0, -5], "the_same_at_the_conduction_band_meV": [59, 0, -64], "mean_distance_from_H_to_its_1_nearest_N_Å": [1.004, 1.004, 1.004]}, "charge_-1": {"change_in_formation_energy_meV": [-34, 0, -41], "mean_distance_from_H_to_its_3_nearest_Ga_Å": [1.829, 1.833, 1.837]}, "(+1/-1)_above_the_valence_band_eV": [2.779, 2.835, 2.817]}}, "run_times": ["HSE06 relaxation and search for lower states of the perfect supercell, in the DFT code (156 atoms): 30 s on one H200.", "HSE06 relaxation and search for lower states, in the DFT code, 2 runs (157 atoms): 32 to 34 s each on one H200.", "HSE06 relaxations and searches for lower states under strain of the perfect supercell, in the DFT code, 3 runs (156 atoms): 46 to 88 s each on one H200.", "HSE06 relaxations and searches for lower states under strain, in the DFT code, 2 runs (157 atoms): 172 to 193 s each on one H200.", "DD-r²SCAN relaxation and search for lower states of the perfect supercell, in the DFT code (156 atoms): 40 s on one H200.", "DD-r²SCAN relaxation and search for lower states, in the DFT code, 2 runs (157 atoms): 40 to 43 s each on one H200.", "r²SCAN relaxation and search for lower states of the perfect supercell, in the DFT code (156 atoms): 181 s on 8 vCPUs (AMD EPYC).", "r²SCAN relaxation and search for lower states, in the DFT code, 2 runs (157 atoms): 118 to 151 s each on 8 vCPUs (AMD EPYC)."]}